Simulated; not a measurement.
{"formula": "Li7CrN4", "space_group": "P4_2/nmc", "property": "effective masses", "method": {"name": "r²SCAN without spin–orbit coupling or phonons, as the bare bands' conductivity masses, averaged over each edge's carriers at 300 K", "program": "The DFT code and BoltzTraP2 26.3.1", "known_error": "Our tests don't cover masses that fail their checks, or that are from a gap under 0.1 eV."}, "notes": ["Carrier masses, by BoltzTraP2 on the DFT code's bands in r²SCAN without spin–orbit coupling, whose gap is 0.09 eV. They are averaged over the carriers in all of a band edge's valleys at 300 K, with one relaxation time. The figures in these notes are only a guide, and aren't given as values.", "The remaining notes are on the crystal's structure and ground state.", "r²SCAN can choose the wrong magnetic order, or give one to a crystal that really has none."], "caution": "Some of these results are doubtful; see the notes after them.", "structure": {"origin_choice": 2, "cell": {"a": 6.687, "c": 4.804}, "sites": [["Li", "2a", 0.75, 0.25, 0.75], ["Li", "4d", 0.25, 0.25, 0.1599], ["Li", "8f", 0.0128, 0.9872, 0.25], ["Cr", "2b", 0.75, 0.25, 0.25], ["N", "8g", 0.25, 0.524, 0.9571]], "relaxed_in": "r²SCAN", "starting_structure": "a guess, made by putting other elements into another crystal's structure, and relaxing or resizing it with learned potentials"}, "values": {"electron_mass_mₑ": null, "hole_mass_mₑ": null}, "ground_state": {"method": "r²SCAN", "program": "dft", "energy_above_hull_meV_per_atom": 0, "magnetic_order": "antiferromagnetic"}, "notes_on_the_results": {"notes": ["Electrons, whose edge lies at M: 2.60 mₑ in the ab plane and 10.7 along c, with a harmonic mean of 3.48. Their density-of-states mass, with all bands and valleys, is 3.30 mₑ. At the edge's own wavevector, the next band of its spin lies 0.68 eV higher. Among the states within 0.1 eV of the edge, that vertical distance falls to about 0.66 eV.", "Holes, whose edge lies at A: 2.57 mₑ in the ab plane and 2.63 along c, with a harmonic mean of 2.59. Their density-of-states mass, with all bands and valleys, is 2.32 mₑ. At the edge's own wavevector, the next band of its spin lies 2.56 eV lower. Among the states within 0.1 eV of the edge, that vertical distance falls to about 2.35 eV.", "With a gap under 0.1 eV the masses are unsure, since a slight error in the levels could close it, or change a light mass greatly.", "The remaining notes are on the crystal's structure and ground state.", "Calculated moments can open a gap as narrow as this crystal's in one that is really a metal, as r²SCAN's do in TaSe₂, though a real gap may also be wider."]}, "run_times": {"this_property": ["r²SCAN single point with band energies, 5 runs (24 atoms, 432 k-points, spin-polarised): from 19 s (bands at 6 k-points) to 53 s (bands at 320 k-points) on 16 vCPUs (AMD EPYC), summing to 3.0 min.", "BoltzTraP2, band interpolation and Boltzmann transport (24 atoms, 4 bands, 136 irreducible k-points): 5 s on 4 vCPUs (AMD EPYC).", "Together these used 49 vCPU-minutes."]}}